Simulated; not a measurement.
{"property": "energy of slip along a plane", "host": "C", "host_structure": "diamond-cubic", "slip": "slip by 1/6[1 1 -2] on (1 1 1), in the glide set", "condition": "−3% of normal strain", "series": ["The slip by 1/6[1 1 -2] on (1 1 1), in the glide set in diamond-cubic C, by normal strain"], "definition": "It's the generalised stacking-fault energy: the excess over the perfect crystal, for each unit of area, as the crystal above a plane slips on that below. Its highest value is the unstable fault energy, and isn't a dislocation's Peierls barrier. On the straight path the atoms and the cell relax only along the normal. No atom relaxes along the vector, and the plane keeps its smallest cell, so a lower route may exist. The strain lies along the normal, with the plane's lattice held. Every functional's energy is at r²SCAN's constant normal stress, and counts the work done against that, which is most of the strain's effect, so their agreement on it says little.", "method": "r²SCAN, with plane waves and PAW, in a leaning periodic cell of 22 atoms with no vacuum, and one slip plane in its 22 Å. The learned potential PET-MAD mapped 77 shifts, up to 0.5 Å to either side of the straight path, in the unstrained neutral crystal. It found no route over 4% lower, and r²SCAN's top fell by under 2% when it was shaken and freed sideways. The plane waves faded out smoothly about a cutoff of 390 eV, with Gaussian smearing of 0.05 eV, and energies are taken to zero width. It was relaxed on 11×11×1 k-points, and its energy is on 18×18×1. The DFT code's search for lower electronic states ran on each final structure, and included magnetic ones. HSE06, PBEsol and LDA repeated the highest points and the end as single points on r²SCAN's structures, at 390, 390 and 390 eV. The structures were scaled by 0.998 for PBEsol and 0.992 for LDA, which brings the pure host to that functional's own volume. HSE06 took the coarser mesh, and its energies add r²SCAN's change from that to the finer one. There is no spin–orbit coupling, and no vibration or temperature. Neighbours are listed out to 1.88 Å, or to 1.22 times the nearest one's distance if that is more.", "known_errors": "The energy of slip hasn't been checked against measurements. Cells half as long again moved six curves' tops by 0.3% on average. A search on a wider grid, with about four times the points, found no lower unbroken path for any of 20 curves drawn at random. The effect of strain or of carriers hasn't been checked against measurements.", "geometry_r2SCAN": {"vector_in_the_printed_cells_ang": [1.259, 0.727, 0.0], "its_length_ang": 1.453, "gap_between_the_atomic_planes_ang": 0.494}, "straight_path": {"highest_energy_mJ_per_m2": {"r2SCAN": 6238, "HSE06": 6675, "PBEsol": 6008, "LDA": 6188}, "agreement": "The methods agree on the sign. They span 667, or 11% of their mean size.", "its_share_of_the_vector": 0.5, "steepest_slope_r2SCAN_GPa": 145.92, "curve_r2SCAN": {"share_of_the_vector": [0.1, 0.2, 0.3, 0.4, 0.5, 0.6, 0.7, 0.8, 0.9, 1.0], "energy_mJ_per_m2": [886, 2851, 4668, 5784, 6238, 5921, 4922, 3261, 1395, 548], "restoring_stress_GPa": [110.81, 145.64, 98.87, 55.25, 4.13, -46.17, -90.99, -136.54, -105.9, 0.0], "expansion_along_the_normal_ang": [0.01, 0.03, 0.06, 0.08, 0.1, 0.1, 0.1, 0.08, 0.07, 0.07], "gap_on_the_mesh_eV": [3.62, 1.02, 0.34, 0.0, 0.0, 0.0, 0.23, 0.49, 3.43, 4.5], "shortest_distance_across_the_plane_ang": ["C–C 1.48", "C–C 1.44", "C–C 1.42", "C–C 1.41", "C–C 1.41", "C–C 1.41", "C–C 1.42", "C–C 1.45", "C–C 1.48", "C–C 1.54"]}, "at_the_highest_point_r2SCAN": {"on_the_coarser_mesh_mJ_per_m2": 6176, "nearest_inequivalent_atoms": [{"element": "C", "height_ang": -4.28, "neighbours_ang": "1 C at 1.499, 3 C at 1.535", "bader_charge_e": 0.0}, {"element": "C", "height_ang": -3.79, "neighbours_ang": "1 C at 1.497, 3 C at 1.535", "bader_charge_e": 0.0}, {"element": "C", "height_ang": -2.29, "neighbours_ang": "1 C at 1.497, 3 C at 1.537", "bader_charge_e": 0.01}, {"element": "C", "height_ang": -1.79, "neighbours_ang": "1 C at 1.472, 3 C at 1.537", "bader_charge_e": 0.01}, {"element": "C", "height_ang": -0.32, "neighbours_ang": "2 C at 1.410, 1 C at 1.472", "bader_charge_e": -0.02}], "cell_ang": [[2.517, 0.0, 0.0], [1.259, 2.18, 0.0], [-0.629, -0.363, 22.026]], "atoms_ang": ["C 1.259 0.727 0.258", "C 1.259 0.727 1.757", "C 2.517 1.453 2.251", "C 2.517 1.453 3.751", "C 0.000 0.000 4.245", "C 0.000 0.000 5.744", "C 1.259 0.727 6.239", "C 1.259 0.727 7.736", "C 2.517 1.453 8.236", "C 2.517 1.453 9.709", "C 0.629 0.363 10.344", "C 0.629 0.363 11.817", "C 1.888 1.090 12.317", "C 1.888 1.090 13.815", "C 3.146 1.817 14.309", "C 3.146 1.817 15.809", "C 0.629 0.363 16.303", "C 0.629 0.363 17.802", "C 1.888 1.090 18.296", "C 1.888 1.090 19.796", "C 3.146 1.817 20.290", "C 3.146 1.817 21.789"]}}, "energy_at_the_straight_path's_end_mJ_per_m2": {"r2SCAN": 548, "HSE06": 562, "PBEsol": 498, "LDA": 521}, "perfect_crystal_r2SCAN": {"space_group": "Fd-3m (227)", "unstrained_cell_to_which_the_indices_refer": {"a_ang": 3.56, "b_ang": 3.56, "c_ang": 3.56, "alpha": 90.0, "beta": 90.0, "gamma": 90.0}, "bulk_modulus_at_fixed_shape_and_sites_GPa": 452, "unstrained_gap_eV": 4.36, "stress_xx_yy_zz_GPa_tension_positive": [-2.1, -2.1, -40.8], "atoms": [{"element": "C", "neighbours_ang": "1 C at 1.500, 3 C at 1.535", "bader_charge_e": 0.0}]}, "run_times": ["r²SCAN relaxation of the perfect crystal, in the DFT code (2 atoms): 6 s on 8 vCPUs (AMD EPYC).", "a search of paths of slip on the learned potential PET-MAD (12 atoms): 22 s on 16 vCPUs (AMD EPYC).", "r²SCAN single points of the perfect crystal, in the DFT code (22 atoms): 27 s on 8 vCPUs (AMD EPYC).", "r²SCAN relaxations and single points along a slip, in the DFT code, 2 runs (22 atoms): 133 to 373 s each on 16 vCPUs (Intel Xeon).", "HSE06 single points on r²SCAN's structures, in the DFT code (22 atoms): 269 s on 16 vCPUs (AMD EPYC).", "PBEsol search for the perfect crystal's volume, in the DFT code (2 atoms): 3 s on 8 vCPUs (AMD EPYC).", "PBEsol single points on r²SCAN's structures, in the DFT code (22 atoms): 124 s on 16 vCPUs (Intel Xeon).", "LDA search for the perfect crystal's volume, in the DFT code (2 atoms): 3 s on 8 vCPUs (AMD EPYC).", "LDA single points on r²SCAN's structures, in the DFT code (22 atoms): 42 s on 16 vCPUs (Intel Xeon)."]}